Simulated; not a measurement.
{"reaction": "NbCp(CO)3 + Si2H6 → Nb(SiH3)2Cp(CO)3", "what": "Oxidative addition in the gas: the metal inserts into the Si–SiH3 bond of Si2H6.", "abbreviations": {"Cp": "cyclopentadienyl, C5H5"}, "about": "One reaction of two uncharged molecules in the gas. The first is a precursor for atomic layer or chemical vapour deposition, a fragment of one or the product of its earlier exchanges, and the other a co-reactant, etchant, by-product or radical that it may meet. Such reactions run where doses overlap, and are only analogues of those on a surface. The reaction was listed by rule, so the same pair may react faster in another way, and its molecules may never have been made. Each is taken as a monomer, though some, such as BH3 and many of Al's, dimerise. Formulas show which atoms are joined, and no multiple bonds.", "method": {"program": "PySCF 2.15.1, in Gaussian basis sets with density fitting. Elements beyond Kr have scalar-relativistic core potentials, and lighter ones no relativity.", "search": "The learned potential OrbMol-v2 searched each molecule's shapes, conformers and spins. It sought the path from random guesses with the bonds half made, and by drawing the free molecules together, and followed each saddle down on both sides. Isomers of one complex are taken to interconvert freely.", "structures": "The lowest few forms of each molecule and the lowest path's saddles were relaxed in ωB97X-D3(BJ), in def2-TZVP with def2-SVP on C and H. So were that path's intermediates, and the reactants' complex and the deepest one where the potential binds them by over 34 kJ/mol, in one whole spin. That functional also gave the harmonic vibrations (by finite differences), the dipoles, the Mayer bond orders and the Hirshfeld charges, whose free atoms are spherical, spin-restricted Hartree–Fock ones.", "energies": "Single points on those structures in def2-TZVPD, with no counterpoise correction. ωB97M-V is the main method, and each molecule has the spin that is lowest in it. Open shells are unrestricted, and so is a singlet saddle, pair's complex or molecule with a partly filled d shell, where ωB97X-D3(BJ) finds that lower. Those states were tested for stability only in that functional, from which the others start. The d⁰ molecules of Cr, Ru and Os were tested too, unless a doubt says otherwise, but are taken as open shells only where all four functionals prefer that by 8 kJ/mol or more, since exact exchange favours it. Other singlet molecules are restricted and untested. r²SCAN has no exact exchange, and usually puts barriers too low. Spin–orbit coupling is left out, but for the levels of free O, OH and halogen atoms, which are from separate first-order PBE0 runs in our DFT code.", "thermal_terms": "Ideal gases at 1 bar, of rigid rotors with unscaled harmonic vibrations, each in one conformer. The entropy of modes under about 100 cm⁻¹ is damped by Grimme's formula. All the methods share these terms.", "rates": "Transition-state theory from the free reactants over each saddle, with Eckart's tunnelling. That is in series with their meeting, as hard spheres 5 Å across, and with the products' parting, by detailed balance with such a meeting (or for a single product, with its falling apart at kT/h). They're forward rates, in the limit of high pressure, with any complex in a steady state. An error of 10 kJ/mol changes one eightfold at 300 °C. The shared entropies' error can be tenfold too, and isn't in the spread."}, "known_errors": ["Against measurements on small molecules, ωB97M-V missed three of our five marks. Its reaction enthalpies are off by 7 kJ/mol on average (8%) in 27 cases with no transition metal, which passed, and by 20 (24%) in 14 with one, which missed. Its 16 rates of abstraction are off threefold on average, which passed. Its 12 other rates are off twentyfold, and their changes between like cases by 106%, which missed. The worst are its only two of transition metals: Ti(NMe2)4 with NH3 is ten million times too slow, for no known reason, and Fe(CO)4 with H2, which changes spin, 20,000 times too fast. Its 20 activation energies are off by 7 kJ/mol (42%), which missed. In that order CCSD(T), which lacks that Ti case, is off by 6%, 16%, elevenfold, eightfold and 21%. Four more cases have no calculated rate. Nearly all the rates are of silanes and germanes, and none is of Mo, W, Ru, Rh or Ir, nor of an exchange between centres, a silylation, an addition to an oxo or a transfer of O.", "In 47 random cases with a rate, most of them small, a separate search from other random starts gave one over ten times higher in 1 (2%), by 300,000 times, and over ten times lower in 2.", "DFT refines only the potential's lowest saddle for a stage, unless that fails. "], "molecules": {"NbCp(CO)3": {"spin": "singlet", "other_spins_over_it_kJ_mol": {"triplet": {"ωB97M-V": 7.8, "PW6B95-D3(BJ)": 19.2, "PBE0-D3(BJ)": 12.1, "r²SCAN-D4": 11.9}}, "charges_e": ["Nb +0.40"], "dipole_D": 3.95, "symmetry_number": 1}, "Si2H6": {"spin": "singlet", "reacting_bonds": ["Si–Si 2.33 Å, order 0.95"], "charges_e": ["Si +0.20"], "dipole_D": 0.0, "symmetry_number": 6}, "Nb(SiH3)2Cp(CO)3": {"search": "This form is from a further search, which started from a minimum that was met in seeking a path to it. It's 24 kJ/mol under the first search's in ωB97M-V, from which the path was sought.", "spin": "singlet", "reacting_bonds": ["Nb–Si 2.63 Å, order 0.84", "Nb–Si 2.70 Å, order 0.77"], "charges_e": ["Nb +0.28"], "dipole_D": 4.84, "symmetry_number": 1}}, "the_parted_bond_in_the_product": "Si–Si 3.01 Å, order 0.08", "reaction_enthalpy_at_298_K_kJ_mol": {"ωB97M-V": -139.3, "PW6B95-D3(BJ)": -136.6, "PBE0-D3(BJ)": -136.0, "r²SCAN-D4": -118.1, "range": "21.2 kJ/mol, 16% of their mean size", "signs": "agree"}, "of_which_zero_point_kJ_mol": 10.9, "reaction_entropy_at_298_K_J_mol_K": -177.8, "ωB97M-V_reaction_free_energy_at_1_bar_kJ_mol": {"100 °C": -72.9, "200 °C": -55.3, "300 °C": -37.8, "400 °C": -20.6}, "paths": [{"whole_spin": "singlet", "tries": 336, "path": "The lowest found. A lower one may exist.", "stages": [{"imaginary_mode_cm-1": "338i", "enthalpy_over_the_free_reactants_at_298_K_kJ_mol": {"ωB97M-V": -19.0, "PW6B95-D3(BJ)": -35.1, "PBE0-D3(BJ)": -33.9, "r²SCAN-D4": -24.7, "range": "16.1 kJ/mol, 57% of their mean size", "signs": "agree"}, "of_which_zero_point_kJ_mol": 7.2, "entropy_at_298_K_J_mol_K": -183.5, "parting": ["Si–Si 2.38 Å, order 0.77"], "forming": ["Nb–Si 3.09 Å, order 0.28", "Nb–Si 2.85 Å, order 0.35"], "charge_on_the_first_reactants_atoms_e": 0.07, "structure_Å": "Nb 0.00 0.00 0.00; C -1.12 1.24 1.87; H -1.18 2.32 1.94; C -2.07 0.40 1.22; H -2.99 0.73 0.74; C -1.63 -0.95 1.38; H -2.17 -1.84 1.05; C -0.41 -0.93 2.10; H 0.16 -1.81 2.42; C -0.08 0.43 2.39; H 0.78 0.78 2.96; C -1.17 -0.23 -1.72; O -1.89 -0.43 -2.59; C 2.08 -0.19 0.20; O 3.19 -0.37 0.42; C 0.42 -1.87 -0.68; O 0.66 -2.93 -1.06; Si 1.52 0.70 -2.59; H 0.66 -0.11 -3.48; H 2.76 -0.02 -2.23; H 2.01 1.80 -3.50; Si 0.69 2.47 -1.24; H 1.92 3.25 -0.95; H -0.04 2.36 0.05; H -0.20 3.22 -2.17"}], "lowest_complexes_found": [{"what": "the reactants' complex", "enthalpy_over_the_free_reactants_at_298_K_kJ_mol": {"ωB97M-V": -84.2, "PW6B95-D3(BJ)": -93.8, "PBE0-D3(BJ)": -102.9, "r²SCAN-D4": -94.1, "range": "18.7 kJ/mol, 20% of their mean size", "signs": "agree"}, "entropy_at_298_K_J_mol_K": -165.0, "parting": ["Si–Si 2.35 Å, order 0.92"], "forming": ["Nb–Si 2.68 Å, order 0.59", "Nb–Si 4.07 Å, order 0.00"], "other_bonds_between_the_two": ["Nb–H 1.81 Å, order 0.47", "C–Si 2.63 Å, order 0.14"], "charge_on_the_first_reactants_atoms_e": 0.13}]}], "rates": {"°C": [100, 200, 300, 400], "log10_rate_constant_cm3_per_molecule_and_s": {"ωB97M-V": [-13.4, -13.8, -14.0, -14.1], "PW6B95-D3(BJ)": [-11.1, -12.0, -12.5, -12.9], "PBE0-D3(BJ)": [-11.3, -12.1, -12.6, -13.0], "r²SCAN-D4": [-12.6, -13.1, -13.5, -13.7], "range": [2.3, 1.8, 1.5, 1.2]}, "ωB97M-V_log10_chance_per_collision": [-3.9, -4.3, -4.6, -4.7], "ωB97M-V_limited_at_300_°C_by": "a saddle", "ωB97M-V_tunnelling_factor_at_the_highest_saddle": [1.0, 1.0, 1.0, 1.0]}, "doubts": ["A single product has to lose its energy in collisions, so at a reactor's low pressure the rate can be far lower, or the product may fall apart in another way.", "Some of these results are doubtful; see the notes after them."], "notes_on_the_results": {"doubts": ["Its highest saddle lies below the free reactants in electronic energy, where transition-state theory overstates the rate. No barrier was sought on the way into the complex before it."]}, "run_times": ["search over shapes, conformers and spins, with the learned potential OrbMol-v2, 2 runs (8 to 17 atoms): 16 to 246 s each on 4 vCPUs (AMD EPYC, Intel Xeon).", "ωB97X-D3(BJ) relaxations and vibrations, and single points in four functionals, in PySCF, 3 runs (17 to 25 atoms): 7,579 to 15,905 s each on 16 vCPUs (AMD EPYC).", "ωB97X-D3(BJ) relaxations and vibrations, and single points in four functionals, in PySCF (8 atoms): 60 s on 4 vCPUs (AMD EPYC).", "search over shapes, conformers and spins, with the learned potential OrbMol-v2 (25 atoms): 168 s on 16 vCPUs (AMD EPYC).", "search for a reaction's path, with the learned potential OrbMol-v2, 2 runs (25 atoms): 1,274 to 2,713 s each on 16 vCPUs (AMD EPYC, Intel Xeon).", "ωB97X-D3(BJ) saddle search and vibrations, and single points in four functionals, in PySCF (25 atoms): 3,939 s on 16 vCPUs (AMD EPYC).", "ωB97X-D3(BJ) relaxation of a complex, its vibrations, and single points in four functionals, in PySCF (25 atoms): 5,119 s on 16 vCPUs (AMD EPYC)."]}